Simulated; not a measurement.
{"formula": "Na4GeS4", "space_group": "P-42_1c", "property": "Bader charges", "method": {"name": "r²SCAN, with Bader's analysis of the density", "program": "our DFT code", "known_error": "In our tests on over 100 crystals, our DFT code's and VASP's mean charges of an element differed by 0.01 e in the median, and by about 0.3 e at most, in perchlorates, where our DFT code's match a calculation with all the electrons."}, "notes": ["A Bader charge is not an oxidation state: in a salt it's usually smaller, and in an alloy it also counts how the atoms share the space.", "Our own script averages the atoms' charges, and gives any maximum of the density on a bond between two like atoms of a non-metal or metalloid to those atoms.", "The remaining notes are on the crystal's structure and ground state.", "The gap in r²SCAN is typically 20 to 30% too narrow, by our tests."], "values": {"mean_charges_e": {"Na": 0.85, "Ge": 1.43, "S": -1.21}, "mean_basin_volumes_Å3": {"Na": 10.1, "Ge": 13.0, "S": 37.5}}, "structure": {"cell": {"a": 7.698, "c": 6.86}, "sites": [["Na", "8e", 0.0919, 0.301, 0.4707], ["Ge", "2a", 0, 0, 0], ["S", "8e", 0.0879, 0.7754, 0.8194]], "relaxed_in": "r²SCAN", "starting_structure": "a guess, made by putting other elements into another crystal's structure, and relaxing or resizing it with learned potentials"}, "ground_state": {"method": "r²SCAN", "program": "our DFT code", "energy_above_hull_meV_per_atom": 0, "magnetic_order": "none"}, "run_times": {"this_property": ["Our DFT code, r²SCAN single point with Bader charges (18 atoms, 96 k-points): 38 s on 4 vCPUs (Intel Xeon)."]}}